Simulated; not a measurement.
{"formula": "MnRhPt6", "space_group": "Fm-3m", "property": "magnetic ground state among collinear orders", "method": {"name": "r²SCAN", "program": "dft", "known_error": "On metals of V to Ni other than oxides and halides in our tests, it told rightly whether a magnet has a net moment or is an antiferromagnet in 82 of 96, made strong magnets' net moments 14% too large on average, and gave moments to 13 of 22 that have no magnetic order. Its competing phases and elements may have used any of our builds. Put on one zero, their energies agreed within 0.13 meV per atom in nine of ten, but about one magnetic run in fifty ended in another state."}, "notes": ["The moments are spins alone, and a site's is that within a sphere whose radius is about 0.4 of its atom's shortest bond.", "The values with spin–orbit coupling rest on a further run, with no atom moved and the spins started along c. All the others leave it out.", "Plain r²SCAN's moments in the antiferromagnetic metals that we tested were about right where the measured ones are large, but 1 to 2 μB too high where those are about 2 μB or less. Plain r²SCAN also gives moments, small or large, to many metals that have no magnetic order."], "caution": "Some of these results are doubtful; see the notes after them.", "structure": {"cell": {"a": 7.82}, "sites": [["Mn", "4a", 0, 0, 0], ["Rh", "4b", 0.5, 0.5, 0.5], ["Pt", "24d", 0, 0.25, 0.25]], "relaxed_in": "r²SCAN", "starting_structure": "a guess, made by putting other elements into another crystal's structure, and relaxing or resizing it with learned potentials"}, "values": {"magnetic_order": "antiferromagnetic", "kind_of_order_is_decided_in_this_method": true, "net_moment_μB_per_formula_unit": 0.0, "site_moments_μB": {"Mn": [4.17, -4.17], "Rh": [0.07, -0.07], "Pt": [0.05, -0.05, 0.0]}, "with_spin_orbit": {"sizes_of_spin_moments_μB": {"Mn": 4.15}}, "without_it_on_the_same_k_points": {"sizes_of_spin_moments_μB": {"Mn": 4.17}}, "list_of_orders": [{"order": "the ground state's order (spins opposed in 2/3 of the Mn–Mn pairs at 5.53 Å)", "energy_meV_per_magnetic_atom": -27}, {"order": "parallel spins", "energy_meV_per_magnetic_atom": 0}, {"order": "spins opposed in half of the Mn–Mn pairs at 5.53 Å", "energy_meV_per_magnetic_atom": 64}]}, "ground_state": {"method": "r²SCAN", "program": "dft", "energy_above_hull_meV_per_atom": 0}, "notes_on_the_results": {"notes": ["By their coarse meshes of k-points, the list's energies can be several meV off.", "Spins are opposed in 2/3 of the Mn–Mn pairs at 5.53 Å and in none at 7.82 Å. The spins form alternating (100) layers, 3.9 Å apart.", "This is the lowest state found from four collinear starts. The list's distances and energies, per Mn, are from rougher runs with fewer k-points, on the structure relaxed from parallel spins. With the two compared states relaxed and with the full k-points, this state lies 23 meV per Mn below parallel spins."]}}